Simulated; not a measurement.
{"film": "amorphous Ga–Zn oxide (Ga:Zn = 2:1)", "defect": "two H in an oxygen vacancy", "series": "Pairs of H in oxygen vacancies in amorphous Ga–Zn oxide (Ga:Zn = 2:1), from site to site", "method": "Plane-wave PAW DFT in our DFT code, at the one k-point (¼, ¼, ¼) and at the film's own fixed lattice. r²SCAN found the structures, with the middle of a smooth cutoff at 330 eV in the searches and then at 540 eV. HSE06, DD-PBE0 and HISS are single points at those structures, at 510 eV. DD-PBE0 has 1/ε∞ = 0.313 of exact exchange, by the film's calculated ε∞, and HISS is a double range-separated hybrid. An even number of electrons was relaxed without spin, and then tested for a lower magnetic state in r²SCAN, but in the hybrids only at saddles with a narrow gap. \"HSE06, relaxed\" is no single point, but has each structure converged again in HSE06. At each charge DFT relaxed starting structures about the site, and for a full shell that stayed there a learned potential proposed more. The lowest form at the site was taken, which needn't be the lowest in the cell. Where hops were searched, it then settled, step by step, into any lower minimum that it reaches with its electrons kept, either over less than 0.2 eV or, if that minimum is no hop away, by a way no higher than its lowest hop. Values are for the settled form unless they say otherwise. At charge 0 only forms with both H on metals were searched, and others may lie lower. At +2, which was searched less widely, the pair is H₂, or one H on metal with a hydroxyl near it. A hop moves an O or H by over 1.5 Å to another site, or changes what an H is bonded to. It keeps any trapped electrons at every minimum and saddle on its way, and in r²SCAN has a barrier back of at least 0.15 eV. Its barrier is r²SCAN's highest saddle over the start, with no zero-point energy or correction for images. Where it has several, those within 0.1 eV of that one were tested too, and some lower ones, as where its prefactor is large. Its rate adds the waiting time over any of them that lengthens the wait by a quarter or more in some method. An untested one may still be the slowest. A rate is along that one way, and counts no time in any minimum but the start. A hop's end may fall further. A single hop may be undone, so these aren't the activation energies of diffusion. Climbing-image nudged elastic bands (NEBs) ran towards the likeliest neighbouring minima. A saddle was sought at each hump, and any that converged was relaxed down both sides, until saddles, or NEBs with no hump, joined the two ends, or a few rounds had run. The lowest hops found are given, with each sort of end in turn. Rates are from harmonic transition-state theory with quantum modes and no thermal expansion, times Skodje and Truhlar's tunnelling factor for a parabolic barrier. A prefactor is one saddle's rate divided by exp(−barrier/kT), so it includes the zero-point energy, which the barrier leaves out. Every method's rate has r²SCAN's prefactor, in which any other mode within 15 cm⁻¹ of zero counts as 15. The modes are the whole cell's, at the lower cutoff. Structures and charges are r²SCAN's. In, Ga and Zn count as bonded to O within 2.65, 2.35 and 2.5 Å, and to H within 2.45, 2.2 and 2.25. A bond to O is broken or made if it passes that by 0.15 Å on both sides. Coordinates are in Å from the O, the vacant site, the H or the middle of two H.", "film's_making": "The film is modelled by 8 cubic, periodic and stoichiometric cells of 168 atoms, with no surface and no hydrogen of their own. A learned potential cooled each from a melt, at 10 K/ps from 1,900 to 700 K, at no pressure. r²SCAN relaxed the cells to zero pressure, though a cube keeps a shear stress of about 1 GPa, and aged them: it put a vacancy (neutral, and +2) or a proton at each O, or a hydride beside each metal atom, relaxed, undid that and relaxed again, and kept any form that was over 0.04 eV lower with no O–O or metal–metal bond. A wider search can still find lower ones. A sputtered or ALD film isn't made so, and its structure may differ.", "known_errors": "At 34 sites r²SCAN's search was repeated with twice the effort and another seed. Of their 50 lowest barriers, 37 stayed within 0.05 eV. The rest moved by a median of 24%, and three several-fold, mostly as the defect began in another form. At the full cutoff and with opposite finite differences, 12 hops' r²SCAN prefactors moved by 0.08 of a decade (root mean square; 20%), but the harmonic approximation itself wasn't tested. Converged again in cells eight times as large, in r²SCAN at the lower cutoff, 61 barriers moved by 0.10 eV (root mean square; 12% of their mean), and most where the defect rearranges the film widely. Nine more had saddles whose filled level lay over r²SCAN's conduction edge or within 0.3 eV of it, and at least four of those ionised. Even with their electrons kept at the defect, the nine fell by 25% on average (17% in HSE06 at those structures), and two by over 75%. At the same structures, 31 r²SCAN barriers differed in VASP by 0.05 eV (root mean square; 6%). Against the RPA at the same structures, 36 barriers of defects with H were on average 12% lower in r²SCAN, and 7 to 8% in HSE06 and DD-PBE0, while HISS's scattered by 12%. For 24 of bare vacancies, the root mean square difference was 5% in HSE06 and DD-PBE0, 10% in r²SCAN and 14% in HISS.", "lab_check": "We found no measured barrier or rate that is known to be this defect's, so these values are unchecked. Models of films' anneals and transistors' drift that were built on like calculations have missed their tests against measurements.", "cell": {"atoms": "Ga48 Zn24 O96", "side_Å": 12.79, "film's_density_g/cm³": 5.08}, "site": "cell 5, site 164 (Ga2Zn), an O that was chosen at random, apart from its cell's others", "charges": [{"charge": "0", "start": {"vacant_O_site_in_the_perfect_film": {"its_metals_(and_how_many_O_each_has)": "Ga at 1.82 Å (4 O), Ga at 1.84 Å (4 O), Zn at 1.95 Å (5 O)", "Bader_charge_e": -1.32, "electron's_potential_energy_over_the_mean_at_O_eV": -0.01}, "hydrogen_is": "two H on metals", "hydrogen": [{"nearest_O_Å": 2.616, "its_metals": "Ga at 1.60 Å (3 O), Zn at 1.82 Å (4 O)", "other_H_Å": 2.375, "Bader_charge_e": -0.47}, {"nearest_O_Å": 2.48, "its_metals": "Ga at 1.55 Å (3 O)", "other_H_Å": 2.375, "Bader_charge_e": -0.38}]}, "search": "31 relaxations at neighbouring places, 19 NEBs and 26 saddles", "hops": [{"hop": "H moves among the metals", "saddles_on_the_way": 2, "H_moves_Å": [2.21, 2.07], "film's_change": {"furthest_move": "Ga by 1.10 Å", "move_over_0.5_Å": "2 Ga, 2 O and 2 Zn", "bonds_broken": "3 Ga–O and 2 Zn–O", "bonds_made": "2 Ga–O"}, "saddle": {"its_unstable_mode_moves_most": "H", "hydrogen": [{"nearest_O_Å": 2.478, "its_metals": "Zn at 1.61 Å (4 O), Ga at 1.93 Å (3 O)", "other_H_Å": 2.321, "Bader_charge_e": -0.48}, {"nearest_O_Å": 2.633, "its_metals": "Ga at 1.71 Å (3 O), Ga at 1.76 Å (3 O)", "other_H_Å": 2.321, "Bader_charge_e": -0.46}], "atoms_within_3.5_Å_of_the_moving_H_xyz": "H 0.00 0.00 0.00; Zn -1.03 -1.13 -0.50; Ga 1.63 -0.58 -0.86; H 1.03 0.54 -2.01; O 0.74 -2.23 -0.78; O 2.37 0.65 0.40; O 0.42 1.66 1.88; O -2.41 0.36 0.85; Ga -0.27 1.73 -1.97; Ga -1.42 1.56 1.89; Ga 1.67 0.31 2.42; O -2.21 -0.35 -2.06; Zn 1.52 2.62 0.37; O -1.87 2.21 -1.10; O 0.53 -0.95 3.18; Ga -3.16 0.83 -0.87; O -2.50 -2.34 -0.19; O 0.72 3.13 -1.38", "imaginary_wavenumber_cm⁻¹": 146}, "end": {"hydrogen_is": "two H on metals", "hydrogen": [{"nearest_O_Å": 2.369, "its_metals": "Zn at 1.63 Å (3 O), Ga at 1.87 Å (4 O), Ga at 2.05 Å (4 O)", "other_H_Å": 2.368, "Bader_charge_e": -0.49}, {"nearest_O_Å": 2.763, "its_metals": "Ga at 1.58 Å (3 O), Zn at 2.02 Å (3 O)", "other_H_Å": 2.368, "Bader_charge_e": -0.43}]}, "end_over_the_start_eV": {"r²SCAN": 0.29, "HSE06": 0.29, "DD-PBE0": 0.28, "HISS": 0.29, "HSE06, relaxed": 0.26}, "barrier_eV": {"r²SCAN": 0.93, "HSE06": 0.96, "DD-PBE0": 1.0, "HISS": 1.07, "HSE06, relaxed": 0.96}, "barrier's_range_across_methods": {"eV": 0.15, "percent_of_their_mean": 15}, "zero-point_change_eV": -0.05, "other_saddles_that_slow_it": [{"over_r²SCAN's_highest_eV": {"r²SCAN": -0.03, "HSE06": -0.05, "DD-PBE0": -0.07, "HISS": -0.1}, "imaginary_wavenumber_cm⁻¹": 59, "zero-point_change_eV": -0.03, "prefactor_THz": {"100 °C": 31.0, "250 °C": 25.0, "400 °C": 22.0}}], "rates": {"100 °C": {"prefactor_THz": 28.0, "log10_of_the_rate_per_second": {"r²SCAN": 0.8, "HSE06": 0.3, "DD-PBE0": -0.1, "HISS": -1.1, "HSE06, relaxed": 0.4}, "range_in_decades": 1.9, "H's_rate_over_D's": 1.4}, "250 °C": {"prefactor_THz": 20.0, "log10_of_the_rate_per_second": {"r²SCAN": 4.2, "HSE06": 3.9, "DD-PBE0": 3.6, "HISS": 2.9, "HSE06, relaxed": 3.9}, "range_in_decades": 1.3, "H's_rate_over_D's": 1.3}, "400 °C": {"prefactor_THz": 17.0, "log10_of_the_rate_per_second": {"r²SCAN": 6.1, "HSE06": 5.9, "DD-PBE0": 5.6, "HISS": 5.1, "HSE06, relaxed": 5.9}, "range_in_decades": 1.0, "H's_rate_over_D's": 1.2}}, "notes": ["Its rates, and H's over D's (in r²SCAN), count the other saddle given too, while the barrier and the prefactor beside them are those of r²SCAN's highest alone. A height over it is from single points at both saddles, as the search left them, with spin tested only at a narrow gap. Relaxed HSE06 takes HSE06's."]}, {"hop": "from two H on metals to one H on metal and a hydroxyl", "saddles_on_the_way": 1, "H_moves_Å": [0.1, 1.73], "film's_change": {"furthest_move": "Ga by 0.27 Å"}, "saddle": {"its_unstable_mode_moves_most": "H", "hydrogen": [{"nearest_O_Å": 2.596, "its_metals": "Ga at 1.59 Å (3 O), Zn at 1.81 Å (4 O)", "other_H_Å": 3.058, "Bader_charge_e": -0.47}, {"nearest_O_Å": 1.231, "next_O_Å": 2.85, "between_those_O_Å": 3.48, "nearest_O's_metals": "Ga at 1.85 Å (4 O), Ga at 2.04 Å (5 O), Zn at 2.09 Å (4 O)", "other_H_Å": 3.058, "Bader_charge_e": 0.24}], "atoms_within_3.5_Å_of_the_moving_H_xyz": "H 0.00 0.00 0.00; O 0.88 0.68 -0.53; Ga -0.56 -1.47 1.08; Zn 1.89 -1.11 -0.15; Ga 0.51 1.14 -2.28; Ga 1.99 1.93 0.64; O 1.06 -2.50 0.88; O -0.09 -0.44 2.83; O -1.81 2.06 0.99; O 2.60 0.19 1.31; H -2.62 -0.52 1.49; Ga -2.94 0.71 0.53; O -0.91 2.30 -2.00; O 0.95 2.16 2.17; Zn -0.95 1.51 2.70; O -3.22 0.40 -1.26; O 2.61 -1.23 -1.98", "imaginary_wavenumber_cm⁻¹": 1165}, "end": {"hydrogen_is": "one H on metal and a hydroxyl", "hydrogen": [{"nearest_O_Å": 2.569, "its_metals": "Ga at 1.59 Å (3 O), Zn at 1.79 Å (4 O)", "other_H_Å": 3.432, "Bader_charge_e": -0.46}, {"nearest_O_Å": 0.981, "next_O_Å": 2.42, "between_those_O_Å": 3.29, "nearest_O's_metals": "Ga at 1.88 Å (4 O), Ga at 2.08 Å (6 O), Zn at 2.11 Å (4 O)", "other_H_Å": 3.432, "Bader_charge_e": 0.6}], "trapped_electrons": {"of_the_highest_filled_level": "Ga with 3 O has 35% (and gains 1.03 e), Zn with 4 O has 5% (and gains 0.08 e)", "closest_of_those_metals": "Ga–Zn at 2.60 Å, against 3.09 in the perfect film"}}, "end_over_the_start_eV": {"r²SCAN": 1.03, "HSE06": 1.04, "DD-PBE0": 1.12, "HISS": 1.27, "HSE06, relaxed": 1.03}, "barrier_eV": {"r²SCAN": 1.19, "HSE06": 1.25, "DD-PBE0": 1.36, "HISS": 1.53, "HSE06, relaxed": 1.26}, "barrier's_range_across_methods": {"eV": 0.34, "percent_of_their_mean": 26}, "zero-point_change_eV": -0.11, "rates": {"100 °C": {"prefactor_THz": 750.0, "log10_of_the_rate_per_second": {"r²SCAN": -1.2, "HSE06": -2.1, "DD-PBE0": -3.4, "HISS": -5.9, "HSE06, relaxed": -2.1}, "range_in_decades": 4.6, "H's_rate_over_D's": 2.2}, "250 °C": {"prefactor_THz": 330.0, "log10_of_the_rate_per_second": {"r²SCAN": 3.0, "HSE06": 2.4, "DD-PBE0": 1.5, "HISS": -0.3, "HSE06, relaxed": 2.4}, "range_in_decades": 3.3, "H's_rate_over_D's": 1.9}, "400 °C": {"prefactor_THz": 230.0, "log10_of_the_rate_per_second": {"r²SCAN": 5.4, "HSE06": 5.0, "DD-PBE0": 4.2, "HISS": 2.9, "HSE06, relaxed": 4.9}, "range_in_decades": 2.6, "H's_rate_over_D's": 1.7}}}, {"hop": "from two H on metals to H₂", "saddles_on_the_way": 1, "H_moves_Å": [3.78, 2.22], "film's_change": {"furthest_move": "Ga by 0.46 Å"}, "saddle": {"its_unstable_mode_moves_most": "H", "hydrogen": [{"nearest_O_Å": 2.545, "its_metals": "Ga at 1.85 Å (3 O), Ga at 1.94 Å (3 O)", "other_H_Å": 0.949, "Bader_charge_e": 0.0}, {"nearest_O_Å": 2.539, "its_metals": "Ga at 1.71 Å (3 O)", "other_H_Å": 0.949, "Bader_charge_e": -0.25}], "atoms_within_3.5_Å_of_the_moving_H_xyz": "H 0.00 0.00 0.00; H 0.85 -0.20 -0.37; Ga -1.32 1.30 0.07; Ga 1.22 -1.12 1.02; Zn -1.80 -1.09 1.10; O -0.80 -1.66 -1.75; O -0.12 -2.33 1.21; O -1.63 1.17 -1.80; O 1.58 0.23 2.23; O -0.24 2.76 0.46; Ga -2.27 -0.56 -1.94; O 2.60 1.52 -1.05; Zn 0.64 2.29 2.16; O 2.76 -1.78 0.29; Zn -0.52 -3.29 -0.62; O -3.37 -0.58 -0.42; Zn 3.39 -0.22 -0.70", "imaginary_wavenumber_cm⁻¹": 525}, "end": {"hydrogen_is": "H₂", "hydrogen": [{"nearest_O_Å": 2.155, "other_H_Å": 0.747, "Bader_charge_e": 0.04}, {"nearest_O_Å": 2.406, "other_H_Å": 0.747, "Bader_charge_e": -0.05}], "trapped_electrons": {"of_the_highest_filled_level": "Ga with 3 O has 18% (and gains 0.62 e), Ga with 3 O has 17% (and gains 0.60 e)", "closest_of_those_metals": "Ga–Ga at 2.66 Å, against 3.50 in the perfect film"}}, "end_over_the_start_eV": {"r²SCAN": 0.35, "HSE06": 0.39, "DD-PBE0": 0.47, "HISS": 0.6, "HSE06, relaxed": 0.39}, "barrier_eV": {"r²SCAN": 1.51, "HSE06": 1.57, "DD-PBE0": 1.65, "HISS": 1.79, "HSE06, relaxed": 1.57}, "barrier's_range_across_methods": {"eV": 0.28, "percent_of_their_mean": 17}, "zero-point_change_eV": -0.07, "rates": {"100 °C": {"prefactor_THz": 62.0, "log10_of_the_rate_per_second": {"r²SCAN": -6.6, "HSE06": -7.4, "DD-PBE0": -8.6, "HISS": -10.4, "HSE06, relaxed": -7.4}, "range_in_decades": 3.8, "H's_rate_over_D's": 1.8}, "250 °C": {"prefactor_THz": 41.0, "log10_of_the_rate_per_second": {"r²SCAN": -1.0, "HSE06": -1.5, "DD-PBE0": -2.3, "HISS": -3.7, "HSE06, relaxed": -1.5}, "range_in_decades": 2.7, "H's_rate_over_D's": 1.6}, "400 °C": {"prefactor_THz": 33.0, "log10_of_the_rate_per_second": {"r²SCAN": 2.2, "HSE06": 1.8, "DD-PBE0": 1.1, "HISS": 0.1, "HSE06, relaxed": 1.8}, "range_in_decades": 2.1, "H's_rate_over_D's": 1.5}}}]}], "note_on_the_runs": "A run of rough relaxations has up to four, with the time of all and the steps of the longest.", "run_times": ["rough r²SCAN relaxations of a search, in our DFT code, 8 runs (169 atoms): 546 to 3,518 s each on 4 vCPUs (AMD EPYC, Intel Xeon).", "rough r²SCAN bands, with their saddles and descents, in our DFT code, 19 runs (169 atoms): 323 to 3,769 s each on 4 vCPUs (AMD EPYC, Intel Xeon).", "r²SCAN saddle search and single point, in our DFT code, 3 runs (169 atoms): 222 to 639 s each on 8 vCPUs (AMD EPYC, Intel Xeon).", "single points in HSE06, DD-PBE0, HISS, with the search for lower states, in our DFT code, 6 runs (169 atoms): 39 to 57 s each on one H100.", "HSE06 saddle search and single point, in our DFT code, 3 runs (169 atoms): 28 to 34 s each on one H100.", "r²SCAN relaxation and single point, in our DFT code, 3 runs (169 atoms): 145 to 156 s each on 8 vCPUs (AMD EPYC).", "HSE06 relaxation and single point, in our DFT code, 3 runs (169 atoms): 23 to 38 s each on one H100.", "the whole cell's rough r²SCAN force constants, by finite differences, in our DFT code, 5 runs (169 atoms): 172 to 197 s each on one H100.", "single points in r²SCAN, HSE06, DD-PBE0, HISS, with the search for lower states, in our DFT code, 2 runs (169 atoms): 49 to 53 s each on one H100."]}